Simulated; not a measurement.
{"material": "F-43m AlAs(110) on P4₂/nmc Zn₃P₂(100)", "family": "junctions of semiconductors and insulators", "design": {"substrate": "Zn3P2", "film": "AlAs", "fit": 1}, "method": "One abrupt interface between two stoichiometric slabs in vacuum, at 0 K, with the film strained to the substrate. Indices are on the axes of each space group's standard setting. Each crystal was relaxed beforehand in r²SCAN+rVV10 in VASP. The learned potential PET-MAD ranked its faces and endings, and with D3 chose the arrangement, and but for magnetic metals and some other magnets set the film's thinning and inner displacements and each slab's far face, which DFT holds as they are. r²SCAN+rVV10 in our DFT code (PAW, 480 eV, dipole correction) relaxed up to 6 Å on each side of the interface, and the same atoms of each slab alone, for up to three pairs of endings. The values are those of the pair with the highest work of separation less the cost of its two cuts, which is the potential's less what the bare slabs gain in DFT. Band edges are those of the unstrained bulk crystals in HSE06, plus any spin–orbit shift from r²SCAN in VASP, lined up by the atoms' potentials in each slab's middle, and followed to the interface along any field there.", "check_against_measurements": {"summary": "The valence offsets were compared with published measurements on 103 pairs, whatever face was measured, and the conduction offsets on 40, many of them derived from measured gaps. They were 0.91 and 0.93 eV off (root mean square). Half of the valence offsets were within 0.38 eV, but 19 missed by over 1 eV, and the worst by 3.9 eV. Sorted afterwards, those with a face that is said to be made neutral by a partly filled plane, or with a warning of a field, did no better than predicting no change, and those with a gap of over 6 eV were about 1.2 eV off. The work and the dipole are unchecked. About a fifth of the library was added after this comparison: most of its magnets, ordered alloys and semimetals, every crystal of over 24 atoms, and those with Pr, Nd or a noble gas.", "properties": {"valence offset": {"bar": "missed, with a mean error in a change of 0.92 eV, against a bar of 0.35 and 1.76 for predicting no change", "least_change_taken_as_resolved": "0.95 eV"}, "conduction offset": {"bar": "missed, with a mean error in a change of 0.70 eV, against a bar of 0.35 and 1.42 for predicting no change", "least_change_taken_as_resolved": "0.95 eV"}}}, "known_limit": "Our DFT code often warns that a k-mesh, which is shifted off Γ, lacks the crystal's symmetry. For 107 bulk crystals with that warning, the HSE06 gaps were within 0.1 eV of VASP's. Its effect on the slabs is untested.", "warnings": ["Only those faces of Zn₃P₂ that have small cells were tried, so it may have one of lower energy.", "Nothing tests how far the two crystals would react in time, or whether this interface could be grown. Other faces, endings or oxygen contents can give very different values."], "substrate": {"formula": "Zn3P2", "space_group": "P4_2/nmc", "lattice_lengths_A": [7.996, 7.996, 11.306], "face": "(100)", "cells_in_the_ending": 1, "outer_planes_before_relaxing": "Zn₆P₄, Zn₄P₄ at 1.9 Å, Zn₂ at 2.3 Å", "on_the_relaxed_bare_face": "each element's outermost atom lies at a depth of 0.0 Å for P and 0.6 Å for Zn", "hse06_gap_eV": 1.17, "r2scan_rvv10_gap_without_spin_orbit_coupling_eV": 0.67, "spin_orbit_coupling_included": true, "bare_ionisation_energy_eV": 5.14, "bare_electron_affinity_eV": 3.97}, "film": {"formula": "AlAs", "space_group": "F-43m", "lattice_lengths_A": [5.667, 5.667, 5.667], "face": "(110)", "cells_in_the_ending": 1, "outer_planes_before_relaxing": "AlAs, AlAs at 2.0 Å", "on_the_relaxed_bare_face": "each element's outermost atom lies at a depth of 0.0 Å for As and 0.7 Å for Al", "note": "The lattice lengths are the unstrained crystal's, and the bare levels the strained film's.", "hse06_gap_eV": 1.98, "r2scan_rvv10_gap_without_spin_orbit_coupling_eV": 1.76, "spin_orbit_coupling_included": true, "bare_ionisation_energy_eV": 5.75, "bare_electron_affinity_eV": 3.77}, "fit": "4 cells of AlAs(110) on 1 of Zn₃P₂(100), with [1-10] along [010], in 90.4 Å² and 192 atoms; the film is strained by −0.2% and −0.2% in the plane and +0.2% along its normal", "values": {"valence_offset_eV": -0.53, "conduction_offset_eV": 0.28, "work_of_separation_J_per_m2": 1.72, "shortest_distance_across_A": 2.36, "interface_dipole_eV": 0.08, "alignment": "straddling (type I), with the lower conduction edge in Zn₃P₂ and the higher valence edge in Zn₃P₂"}, "standard_errors": {}, "definitions": {"valence_offset_eV": "The film's valence edge less the substrate's.", "conduction_offset_eV": "The film's conduction edge less the substrate's.", "work_of_separation_J_per_m2": "The energy to part the interface into two relaxed slabs, with the film still strained.", "shortest_distance_across_A": "The shortest distance between an atom of the substrate and one of the film.", "interface_dipole_eV": "How far joining raises the film's levels against the substrate's, from where a common vacuum level puts them."}, "search": ["the learned potential PET-MAD, with D3's dispersion, relaxed 48 placings of 3 pairs of endings, and has a work of separation of 1.81 J/m² for this one", "Zn₃P₂ ends, before relaxing and in one cell of its face, in Zn₆P₄, Zn₄P₄ at 1.9 Å, Zn₂ at 2.3 Å", "AlAs ends, before relaxing and in one cell of its face, in AlAs, AlAs at 2.0 Å"], "other_endings": ["in the same DFT with Zn₃P₂ ending in Zn₄P₄, Zn₂ at 0.5 Å, Zn₆P₄ at 2.3 Å, which ranks 0.13 J/m² behind: valence offset −0.33 eV, conduction offset +0.48 eV, dipole +0.22 eV and work of separation 1.59 J/m², with a bare ionisation energy of 5.20 eV for Zn₃P₂ and Al–P nearest across (its joined cell's furthest atom, of Zn, moved 0.36 Å)", "in the same DFT with Zn₃P₂ ending in Zn₃P₂, Zn₆P₄ at 2.0 Å (the cut goes through a plane of Zn₆P₄, and leaves it partly filled, with Zn₃P₂), which ranks 0.79 J/m² behind: valence offset −0.29 eV, conduction offset +0.52 eV, dipole +0.09 eV and work of separation 0.89 J/m², with a bare ionisation energy of 5.37 eV for Zn₃P₂ and Al–P nearest across (its joined cell's furthest atom, of Al, moved 0.57 Å)"], "bonding": "shortest distance across 2.36 Å (Al–P, the film's atom first); contacts within 1.17 times their covalent radii and 0.7 Å of both atoms' shortest: Al–P 4.4 per nm² at 2.36–2.40 Å, As–Zn 6.6 per nm² at 2.41–2.73 Å", "structure": {"cell_A": [[7.996, 0.0, 0.0], [0.0, 11.306, 0.0], [0.0, 0.0, 53.76]], "symbols": "Zn Zn P P Zn Zn P P Zn Zn Zn Zn Zn Zn Zn Zn P P P P Zn Zn P P Zn Zn P P Zn Zn Zn Zn Zn Zn Zn Zn P P P P Zn Zn P P Zn Zn P P Zn Zn Zn Zn Zn Zn Zn Zn P P P P Zn Zn P P Zn Zn P P Zn Zn Zn Zn Zn Zn Zn Zn P P P P Zn Zn P P Zn Zn P P Zn Zn Zn Zn Zn Zn Zn Zn P P P P Zn Zn P P Zn Zn P P Zn Zn Zn Zn Zn Zn Zn Zn P P P P Al As Al As Al As Al As Al As Al As Al As Al As Al As Al As Al As Al As Al As Al As Al As Al As Al As Al As Al As Al As Al As Al As Al As Al As Al As Al As Al As Al As Al As Al As Al As Al As Al As Al As Al As Al As", "substrate_atoms": 120, "positions_from_the_learned_potential_A": [[0.0, 10.64, 7.15], [4.0, 9.87, 7.1], [1.84, 5.68, 6.72], [6.17, 5.69, 6.73], [0.0, 4.2, 6.88], [4.0, 1.47, 7.11], [2.18, 11.28, 6.82], [5.83, 11.28, 6.82], [0.01, 6.94, 7.39], [4.0, 6.36, 7.12], [1.82, 1.32, 8.86], [6.19, 1.32, 8.86], [5.89, 9.66, 8.96], [2.13, 9.66, 8.97], [5.78, 4.59, 8.76], [2.23, 4.6, 8.76], [4.0, 3.0, 8.82], [4.01, 8.23, 8.78], [0.01, 8.71, 8.85], [0.0, 2.76, 8.71], [4.0, 6.71, 10.61], [0.0, 7.06, 10.63], [2.07, 0.02, 10.82], [5.94, 0.01, 10.82], [4.01, 1.71, 10.77], [0.01, 3.9, 10.76], [1.91, 5.64, 10.88], [6.09, 5.64, 10.88], [4.01, 10.01, 11.15], [0.01, 10.12, 11.08], [2.26, 4.35, 12.83], [5.74, 4.35, 12.83], [6.02, 7.31, 12.83], [1.97, 7.31, 12.83], [6.26, 1.21, 12.83], [1.74, 1.21, 12.83], [0.0, 2.79, 12.83], [0.0, 8.52, 12.83], [4.0, 8.43, 12.83], [4.0, 2.77, 12.83], [0.0, 10.1, 14.56], [4.0, 10.0, 14.57], [1.97, 5.65, 14.8], [6.03, 5.65, 14.8], [0.0, 4.0, 14.8], [4.0, 1.66, 14.85], [2.03, 0.0, 14.86], [5.97, 0.0, 14.86], [0.0, 6.96, 15.09], [4.0, 6.86, 15.09], [1.74, 1.31, 16.83], [6.26, 1.31, 16.83], [5.97, 9.65, 16.83], [2.02, 9.65, 16.83], [5.74, 4.45, 16.83], [2.26, 4.45, 16.83], [4.0, 2.86, 16.83], [4.0, 8.44, 16.83], [0.0, 8.53, 16.83], [0.0, 2.88, 16.83], [4.0, 6.86, 18.56], [0.0, 6.96, 18.56], [2.03, 0.0, 18.79], [5.97, 0.0, 18.79], [4.0, 1.66, 18.8], [0.0, 4.0, 18.85], [1.97, 5.65, 18.86], [6.03, 5.65, 18.86], [4.0, 10.0, 19.08], [0.0, 10.1, 19.09], [2.26, 4.35, 20.82], [5.74, 4.35, 20.82], [6.02, 7.31, 20.82], [1.97, 7.31, 20.82], [6.26, 1.21, 20.82], [1.74, 1.21, 20.82], [0.0, 2.79, 20.82], [0.0, 8.52, 20.82], [4.0, 8.43, 20.82], [4.0, 2.77, 20.82], [0.0, 10.1, 22.56], [4.0, 10.0, 22.56], [1.97, 5.65, 22.79], [6.03, 5.65, 22.79], [0.0, 4.0, 22.8], [4.0, 1.66, 22.85], [2.03, 0.0, 22.85], [5.97, 0.0, 22.85], [0.0, 6.96, 23.08], [4.0, 6.86, 23.08], [1.72, 1.31, 24.8], [6.27, 1.31, 24.8], [5.97, 9.67, 24.84], [2.03, 9.68, 24.84], [5.72, 4.42, 24.79], [2.27, 4.42, 24.79], [3.99, 2.83, 24.85], [4.0, 8.46, 24.8], [0.0, 8.56, 24.8], [7.99, 2.89, 24.83], [3.99, 6.95, 26.62], [7.99, 7.05, 26.61], [2.02, 0.01, 26.77], [5.97, 0.01, 26.77], [3.99, 1.56, 26.8], [7.99, 4.09, 26.81], [1.96, 5.71, 26.73], [6.03, 5.71, 26.72], [3.99, 9.99, 27.1], [7.99, 10.09, 27.18], [2.26, 4.19, 28.44], [5.71, 4.2, 28.44], [5.99, 7.21, 29.04], [1.99, 7.21, 29.05], [6.2, 1.2, 28.84], [1.77, 1.2, 28.84], [7.98, 2.82, 28.82], [7.99, 8.39, 28.79], [3.99, 8.37, 28.77], [3.99, 2.68, 28.94], [3.98, 4.44, 46.35], [5.98, 11.25, 47.04], [5.98, 1.17, 44.91], [3.98, 2.59, 44.79], [3.98, 4.02, 42.79], [5.98, 11.11, 42.83], [5.98, 1.18, 40.8], [3.98, 2.6, 40.8], [3.98, 4.01, 38.79], [5.98, 11.08, 38.79], [5.98, 1.18, 36.79], [3.98, 2.6, 36.79], [3.98, 4.02, 34.81], [5.98, 11.07, 34.79], [5.99, 1.16, 32.79], [3.98, 2.55, 32.87], [3.99, 4.01, 30.94], [5.99, 11.11, 30.77], [3.98, 10.09, 46.35], [5.98, 5.59, 47.04], [5.98, 6.82, 44.91], [3.98, 8.24, 44.79], [3.98, 9.68, 42.79], [5.98, 5.45, 42.83], [5.98, 6.83, 40.8], [3.98, 8.25, 40.8], [3.98, 9.66, 38.79], [5.98, 5.42, 38.79], [5.98, 6.83, 36.79], [3.98, 8.25, 36.79], [3.98, 9.66, 34.78], [5.98, 5.43, 34.78], [5.97, 6.87, 32.81], [3.98, 8.29, 32.73], [3.99, 9.72, 30.72], [5.98, 5.45, 30.78], [7.98, 4.44, 46.35], [1.98, 11.25, 47.04], [1.99, 1.17, 44.91], [7.98, 2.59, 44.79], [7.98, 4.02, 42.79], [1.98, 11.11, 42.83], [1.98, 1.18, 40.8], [7.98, 2.6, 40.8], [7.98, 4.01, 38.79], [1.98, 11.08, 38.79], [1.98, 1.18, 36.79], [7.98, 2.6, 36.79], [7.98, 4.01, 34.79], [1.98, 11.06, 34.79], [1.97, 1.16, 32.79], [7.98, 2.59, 32.8], [7.98, 4.04, 30.85], [1.98, 11.11, 30.77], [7.98, 10.09, 46.35], [1.98, 5.59, 47.04], [1.99, 6.82, 44.91], [7.98, 8.24, 44.79], [7.98, 9.68, 42.79], [1.98, 5.45, 42.83], [1.98, 6.83, 40.8], [7.98, 8.25, 40.8], [7.98, 9.66, 38.79], [1.98, 5.42, 38.79], [1.98, 6.83, 36.79], [7.98, 8.25, 36.79], [7.98, 9.65, 34.78], [1.98, 5.43, 34.78], [2.0, 6.87, 32.81], [7.98, 8.25, 32.75], [7.98, 9.7, 30.77], [1.99, 5.45, 30.79]], "relaxed_positions_A": [[0.0, 10.64, 7.15], [4.0, 9.87, 7.1], [1.84, 5.68, 6.72], [6.17, 5.69, 6.73], [0.0, 4.2, 6.88], [4.0, 1.47, 7.11], [2.18, 11.28, 6.82], [5.83, 11.28, 6.82], [0.01, 6.94, 7.39], [4.0, 6.36, 7.12], [1.82, 1.32, 8.86], [6.19, 1.32, 8.86], [5.89, 9.66, 8.96], [2.13, 9.66, 8.97], [5.78, 4.59, 8.76], [2.23, 4.6, 8.76], [4.0, 3.0, 8.82], [4.01, 8.23, 8.78], [0.01, 8.71, 8.85], [0.0, 2.76, 8.71], [4.0, 6.71, 10.61], [0.0, 7.06, 10.63], [2.07, 0.02, 10.82], [5.94, 0.01, 10.82], [4.01, 1.71, 10.77], [0.01, 3.9, 10.76], [1.91, 5.64, 10.88], [6.09, 5.64, 10.88], [4.01, 10.01, 11.15], [0.01, 10.12, 11.08], [2.26, 4.35, 12.83], [5.74, 4.35, 12.83], [6.02, 7.31, 12.83], [1.97, 7.31, 12.83], [6.26, 1.21, 12.83], [1.74, 1.21, 12.83], [0.0, 2.79, 12.83], [0.0, 8.52, 12.83], [4.0, 8.43, 12.83], [4.0, 2.77, 12.83], [0.0, 10.1, 14.56], [4.0, 10.0, 14.57], [1.97, 5.65, 14.8], [6.03, 5.65, 14.8], [0.0, 4.0, 14.8], [4.0, 1.66, 14.85], [2.03, 0.0, 14.86], [5.97, 0.0, 14.86], [0.0, 6.96, 15.09], [4.0, 6.86, 15.09], [1.74, 1.31, 16.83], [6.26, 1.31, 16.83], [5.97, 9.65, 16.83], [2.02, 9.65, 16.83], [5.74, 4.45, 16.83], [2.26, 4.45, 16.83], [4.0, 2.86, 16.83], [4.0, 8.44, 16.83], [0.0, 8.53, 16.83], [0.0, 2.88, 16.83], [4.0, 6.86, 18.56], [0.0, 6.96, 18.56], [2.03, 0.0, 18.79], [5.97, 0.0, 18.79], [4.0, 1.66, 18.8], [0.0, 4.0, 18.85], [1.97, 5.65, 18.86], [6.03, 5.65, 18.86], [4.0, 10.0, 19.08], [0.0, 10.1, 19.09], [2.26, 4.35, 20.82], [5.74, 4.35, 20.82], [6.02, 7.31, 20.82], [1.97, 7.31, 20.82], [6.26, 1.21, 20.82], [1.74, 1.21, 20.82], [0.0, 2.79, 20.82], [0.0, 8.52, 20.82], [4.0, 8.43, 20.82], [4.0, 2.77, 20.82], [0.0, 10.1, 22.56], [4.0, 10.0, 22.56], [1.97, 5.65, 22.79], [6.03, 5.65, 22.79], [0.0, 4.0, 22.8], [4.0, 1.66, 22.85], [2.03, 0.0, 22.85], [5.97, 0.0, 22.85], [0.0, 6.96, 23.08], [4.0, 6.86, 23.08], [1.72, 1.29, 24.81], [6.27, 1.29, 24.81], [5.97, 9.66, 24.82], [2.02, 9.66, 24.82], [5.72, 4.42, 24.78], [2.27, 4.42, 24.78], [4.0, 2.83, 24.86], [4.0, 8.46, 24.81], [-0.0, 8.54, 24.82], [7.99, 2.88, 24.83], [3.99, 6.94, 26.6], [7.99, 7.01, 26.6], [2.01, 0.0, 26.79], [5.98, 0.0, 26.79], [3.99, 1.54, 26.8], [7.99, 4.07, 26.8], [1.97, 5.71, 26.74], [6.02, 5.71, 26.73], [3.99, 9.98, 27.11], [7.99, 10.08, 27.21], [2.26, 4.17, 28.42], [5.72, 4.18, 28.41], [5.99, 7.2, 29.03], [1.99, 7.2, 29.03], [6.2, 1.2, 28.85], [1.78, 1.19, 28.85], [7.99, 2.82, 28.83], [7.99, 8.39, 28.82], [3.99, 8.37, 28.8], [3.99, 2.69, 28.96], [3.98, 4.44, 46.4], [5.98, 11.25, 47.09], [5.99, 1.17, 44.96], [3.99, 2.59, 44.84], [3.99, 4.03, 42.84], [5.99, 11.11, 42.88], [5.98, 1.18, 40.85], [3.98, 2.6, 40.85], [3.98, 4.01, 38.85], [5.98, 11.08, 38.85], [5.98, 1.18, 36.84], [3.98, 2.6, 36.84], [3.98, 4.02, 34.85], [5.99, 11.07, 34.84], [6.0, 1.16, 32.82], [3.99, 2.56, 32.9], [3.99, 4.0, 30.96], [5.99, 11.11, 30.8], [3.98, 10.09, 46.4], [5.98, 5.59, 47.09], [5.99, 6.82, 44.96], [3.99, 8.24, 44.84], [3.99, 9.68, 42.84], [5.99, 5.45, 42.88], [5.98, 6.83, 40.85], [3.98, 8.25, 40.85], [3.98, 9.66, 38.85], [5.98, 5.42, 38.85], [5.98, 6.83, 36.84], [3.98, 8.25, 36.84], [3.98, 9.66, 34.82], [5.98, 5.43, 34.82], [5.97, 6.87, 32.83], [3.99, 8.29, 32.77], [3.99, 9.72, 30.74], [5.97, 5.46, 30.81], [7.98, 4.44, 46.4], [1.99, 11.25, 47.09], [1.99, 1.17, 44.96], [7.99, 2.59, 44.84], [7.98, 4.03, 42.84], [1.99, 11.11, 42.88], [1.98, 1.18, 40.85], [7.98, 2.6, 40.85], [7.98, 4.01, 38.85], [1.99, 11.08, 38.85], [1.98, 1.18, 36.84], [7.98, 2.6, 36.84], [7.98, 4.01, 34.83], [1.98, 11.07, 34.84], [1.97, 1.16, 32.82], [7.98, 2.59, 32.83], [7.99, 4.05, 30.86], [1.98, 11.11, 30.8], [7.98, 10.09, 46.4], [1.99, 5.59, 47.09], [1.99, 6.82, 44.96], [7.99, 8.24, 44.84], [7.98, 9.68, 42.84], [1.99, 5.45, 42.88], [1.98, 6.83, 40.85], [7.98, 8.25, 40.85], [7.98, 9.66, 38.85], [1.99, 5.42, 38.85], [1.98, 6.83, 36.84], [7.98, 8.25, 36.84], [7.98, 9.65, 34.82], [1.99, 5.43, 34.82], [2.0, 6.87, 32.83], [7.98, 8.26, 32.79], [7.99, 9.7, 30.79], [2.0, 5.45, 30.81]], "largest_force_eV_per_A": 0.045}, "run_times": ["structure search with the learned potential PET-MAD and D3 (192 atoms): 530 s on 16 vCPUs (AMD EPYC).", "r²SCAN+rVV10 potentials and edges of a bulk crystal in our DFT code, 2 runs (2 to 40 atoms): 4 to 21 s each on 16 vCPUs (AMD EPYC).", "HSE06 band edges of a bulk crystal in our DFT code (40 atoms): 12 s on 60 vCPUs (AMD EPYC).", "HSE06 band edges of a bulk crystal in our DFT code (2 atoms): 6 s on 16 vCPUs (AMD EPYC).", "r²SCAN+rVV10 relaxation of a slab in our DFT code, 7 runs (72 to 192 atoms): 84 to 491 s each on 16 vCPUs (AMD EPYC, Intel Xeon).", "r²SCAN+rVV10 single point of a slab in our DFT code, 7 runs (72 to 192 atoms): 55 to 735 s each on 16 vCPUs (Intel Xeon)."]}